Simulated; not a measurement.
{"formula": "Y2GeS5", "space_group": "P2_1/c", "property": "effective masses", "method": {"name": "r²SCAN without spin–orbit coupling or phonons, as the bare bands' conductivity masses, averaged over each edge's carriers at 300 K", "program": "The DFT code and BoltzTraP2 26.3.1", "known_error": "In our tests against HSE06 with spin–orbit coupling, r²SCAN's mean masses were 8% off for the electrons of 12 semiconductors and 13% off for the holes of nine, which were mostly too light."}, "notes": ["A carrier's mass is the harmonic mean over directions.", "The distance to the next band is the least at one k-point, among the states within 0.1 eV of the edge.", "Coordinates of k are in the reciprocal axes of the conventional cell.", "The remaining notes are on the crystal's structure and ground state.", "The gap in r²SCAN is typically 20 to 30% too narrow, by our tests."], "values": {"electron_mass_mₑ": 1.1, "electron_masses_by_direction_mₑ": {"along b": 0.71, "at 2° from the normal to the bc plane": 1.2, "at 2° from c": 2.5}, "electron_density_of_states_mass_mₑ": 1.3, "effective_density_of_conduction_states_at_300_K_per_cm3": 3.7e+19, "conduction_bottom_at": "zone-boundary point k = (0.5, 0, 0)", "distance_to_the_next_conduction_band_eV": 0.18, "hole_mass_mₑ": 1.4, "hole_masses_by_direction_mₑ": {"at 14° from [10−1]": 0.72, "along b": 2.0, "at 12° from [101]": 4.2}, "hole_density_of_states_mass_mₑ": 2.3, "effective_density_of_valence_states_at_300_K_per_cm3": 8.8e+19, "valence_top_at": "Γ", "distance_to_the_next_valence_band_eV": 0.0}, "structure": {"cell": {"a": 7.361, "b": 12.427, "c": 7.683, "beta": 101.62}, "sites": [["Y", "4e", 0.1547, 0.171, 0.1404], ["Y", "4e", 0.2373, 0.5906, 0.039], ["Ge", "4e", 0.345, 0.6154, 0.5883], ["S", "4e", 0.1345, 0.1192, 0.5055], ["S", "4e", 0.1354, 0.7106, 0.6985], ["S", "4e", 0.162, 0.528, 0.3717], ["S", "4e", 0.4161, 0.0137, 0.2845], ["S", "4e", 0.4465, 0.2337, 0.9525]], "relaxed_in": "r²SCAN", "starting_structure": "a guess, made by putting other elements into another crystal's structure, and relaxing or resizing it with learned potentials"}, "ground_state": {"method": "r²SCAN", "program": "dft", "energy_above_hull_meV_per_atom": 45, "magnetic_order": "none"}, "run_times": {"this_property": ["r²SCAN single point with band energies, 6 runs (32 atoms, 12 k-points): from 19 s (bands at 32 k-points) to 85 s (bands at 320 k-points) on 16 vCPUs (AMD EPYC), summing to 6.5 min.", "BoltzTraP2, band interpolation and Boltzmann transport (32 atoms, 9 bands, 626 irreducible k-points): 18 s on 4 vCPUs (AMD EPYC).", "Together these used 1.8 vCPU-hours."]}}